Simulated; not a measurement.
{"film": "amorphous In–Ga oxide (In:Ga = 1:5)", "defect": "one added O", "series": "Added O atoms in amorphous In–Ga oxide (In:Ga = 1:5), from site to site", "method": "Plane-wave PAW DFT in our DFT code, at the one k-point (¼, ¼, ¼) and at the film's own fixed lattice. r²SCAN found the structures, with the middle of a smooth cutoff at 330 eV in the searches and then at 540 eV. HSE06, DD-PBE0 and HISS are single points at those structures, at 510 eV. DD-PBE0 has 1/ε∞ = 0.298 of exact exchange, by the film's calculated ε∞, and HISS is a double range-separated hybrid. An even number of electrons was relaxed without spin, and then tested for a lower magnetic state in r²SCAN, but in the hybrids only at a peroxide's saddles with a narrow gap. \"HSE06, relaxed\" is no single point, but has each structure converged again in HSE06. At each charge DFT relaxed starting structures about the site. Where a first round of those gave a form of the wanted sort, with an even number of electrons, a learned potential proposed more. The lowest form of that sort was taken, which needn't be the lowest in the cell. Where hops were searched, it then settled, step by step, into any lower minimum that it reaches with its charge kept, either over less than 0.2 eV or, if that minimum is no hop away, by a way no higher than its lowest hop. The film wasn't annealed about it. At −2 the added O is an oxide ion like the rest, and is taken to be the one that is left over when all O are matched to the perfect film's sites by the least movement. At 0 two O are bonded, as a peroxide. The first starts lay within about 3.5 Å of the chosen O, and were followed wherever they relaxed to. The charge −1, which has one hole within 4.2 Å of the added O, was searched from their forms. A single hole counts as trapped if two atoms have at least 0.45 of its spin in r²SCAN, by Hirshfeld's moments. r²SCAN tends to spread a hole, and to distort the film too little about it. It may find none where a hybrid would, and the hybrids' single points may bind one too weakly. That, or a missed form, would make the correlation energy U too low. So a hole was also relaxed in HSE06 directly, with the metals pushed back from one O near the defect, and the spin set there. It began from r²SCAN's lowest minimum, or from the form with no hole, and r²SCAN's starts may include its result. In \"HSE06, relaxed\", levels and comparisons between sites take the lower of the two forms, unless that hole went over 4.2 Å away. Where it's over 0.1 eV the lower, those comparisons leave out the other methods' values that involve this charge, as a film's means always do. They leave out those values in every method where HSE06's hole didn't stay at the defect, and r²SCAN's lies over 0.2 eV above one that spread or went elsewhere. A hop moves the defect by over 1.5 Å, or changes which anions are bonded to each other. It keeps its charge all the way, and in r²SCAN has a barrier back of at least 0.15 eV. Ways on which the charge leaves for a band weren't aimed at, and don't count. An oxide ion often moves by pushing on the next, so any O within 3 Å of it may make that move. But where the spare's own place moves no more than 1.5 Å, it's called a rearrangement, and isn't ranked among the ion's hops. A peroxide's paths were searched without spin, so a lower one on which its two holes part would be missed. A hop's barrier is r²SCAN's highest saddle over the start, with no zero-point energy or correction for images. Where it has several, those within 0.1 eV of that one were tested too, and some lower ones, as where its prefactor is large. So was every saddle at which a peroxide's bond is over 1.6 Å long, or shared with a third O, as the hybrids raise those. Its rate adds the waiting time over any of them that lengthens the wait by a quarter or more in some method. An untested one may still be the slowest. A rate is along that one way, and counts no time in any minimum but the start. A hop's end may fall further. A single hop may be undone, so these aren't the activation energies of diffusion. Climbing-image nudged elastic bands (NEBs) ran towards the likeliest neighbouring minima. A saddle was sought at each hump, and any that converged was relaxed down both sides, until saddles, or NEBs with no hump, joined the two ends, or a few rounds had run. The lowest hops found are given, with each sort of end in turn. Rates are from harmonic transition-state theory with quantum modes and no thermal expansion, times Skodje and Truhlar's tunnelling factor for a parabolic barrier. A prefactor is one saddle's rate divided by exp(−barrier/kT), so it includes the zero-point energy, which the barrier leaves out. Every method's rate has r²SCAN's prefactor, in which any other mode within 15 cm⁻¹ of zero counts as 15. The modes are the whole cell's, at the lower cutoff. Structures and charges are r²SCAN's. A way that was still unjoined after a few rounds of NEBs was dropped, unless those put it under every joined hop, in which case more were run. In, Ga and Zn count as bonded to O, F or N within 2.65, 2.35 and 2.5 Å, and to Cl within 0.35 more. Two anions are bonded within 2.1 Å, or 2.3 with Cl. A metal's count of O leaves out an added O₂. Its bond to O is broken or made if it passes that length by 0.15 Å on both sides.", "film's_making": "The film is modelled by 8 cubic, periodic and stoichiometric cells of 180 atoms, with no surface and no hydrogen of their own. A learned potential cooled each from a melt, at 10 K/ps from 1,900 to 700 K, at no pressure. r²SCAN relaxed the cells to zero pressure, though a cube keeps a shear stress of about 1 GPa, and aged them: it put a vacancy (neutral, and +2) or a proton at each O, or a hydride beside each metal atom, relaxed, undid that and relaxed again, and kept any form that was over 0.04 eV lower with no O–O or metal–metal bond. A wider search can still find lower ones. A sputtered or ALD film isn't made so, and its structure may differ.", "known_errors": "At 14 sites of seven such defects in two compositions, r²SCAN's search was repeated with about twice the starts and paths. Two, of F and Cl in an O's place, found lower starts and hadn't ended. Of the others' 14 lowest barriers, eight stayed within 0.05 eV, and six fell, by 3 to 23%, so a lower hop is often missed. Converged again in cells four times as large, in r²SCAN at the lower cutoff, 13 barriers moved by 0.06 eV (root mean square; 4% of their mean), and one of them by about 20%. Another, which moves 26 atoms, didn't converge there. At the same structures, 94 r²SCAN barriers, none of them O₂'s, differed in VASP by 0.05 eV (root mean square; 4% of their mean), and the oxide ion's by 9%. Against the RPA at the same structures, 131 barriers of F, Cl, N₂ and the oxide ion differed by 8% in r²SCAN, 4% in HSE06, 5% in DD-PBE0 and 14% in HISS (root mean squares, over their mean of 1.3 eV). But 31 of a peroxide were on average 5% under the RPA's in r²SCAN, and 28% over it in HSE06, 33% in DD-PBE0 and 55% in HISS. These defects' prefactors weren't tested, and nor was the harmonic approximation.", "lab_check": "We know of no measured barrier or rate that is surely this defect's, so these values are unchecked.", "cell": {"atoms": "In12 Ga60 O108", "side_Å": 13.13, "film's_density_g/cm³": 5.5}, "site": "cell 6, site 141, an O that was chosen at random, apart from its cell's others", "charges": [{"charge": "−2", "start": {"it_is": "an oxide ion", "its_anions": [{"atom": "O", "its_metals_(and_how_many_O_each_has)": "Ga at 1.86 Å (4 O), Ga at 1.96 Å (6 O), Ga at 1.99 Å (5 O)", "Bader_charge_e": -1.34}]}, "other_charges'_lowest_forms,_with_electrons_at_the_conduction_edge": {"0": {"away_Å": 3.9, "over_this_start,_with_that_move_but_no_barrier_eV": {"r²SCAN": 2.09, "HSE06": 2.4, "DD-PBE0": 3.36, "HISS": 3.08, "HSE06, relaxed": 2.41}}, "−1": {"away_Å": 0.4, "over_this_start,_with_that_move_but_no_barrier_eV": {"r²SCAN": 1.26, "HSE06": 1.59, "DD-PBE0": 2.08, "HISS": 2.01, "HSE06, relaxed": 1.6}}}, "search": "22 relaxations at neighbouring places, 26 NEBs and 30 saddles, some of which may be the same", "hops": [{"hop": "the spare oxide ion moves on", "the_spare's_place_moves,_whichever_O_takes_it,_by_Å": 4.18, "saddles_on_the_way": 4, "film's_change": {"furthest_move": "O by 1.51 Å", "move_over_0.5_Å": "7 O and 4 Ga", "bonds_broken": "2 In–O and 5 Ga–O", "bonds_made": "2 In–O and 7 Ga–O"}, "saddle": {"its_unstable_mode_moves_most": "O", "moving_O's_metals": "Ga at 1.89 Å (5 O), Ga at 1.92 Å (5 O), In at 2.55 Å (6 O)", "atoms_within_3.5_Å_of_the_moving_O_xyz": "O 0.00 0.00 0.00; Ga -0.86 -0.66 -1.55; Ga -1.39 -0.41 1.26; O -2.32 0.45 -0.36; Ga -1.22 2.10 -0.36; In 2.29 -1.01 -0.48; O 0.74 -0.25 -2.54; O 2.64 0.94 0.04; O 1.59 -2.14 1.12; O -1.08 -2.27 1.49; Ga 0.17 -3.02 0.15; O -1.29 -2.48 -1.18; O -1.06 0.57 2.82; O 0.34 3.21 -0.47; Ga 2.08 2.61 -0.49; O 1.44 -2.81 -1.27", "imaginary_wavenumber_cm⁻¹": 128}, "end": {"it_is": "an oxide ion", "its_anions": [{"atom": "O", "its_metals_(and_how_many_O_each_has)": "Ga at 1.91 Å (5 O), Ga at 1.92 Å (5 O), Ga at 1.99 Å (6 O), In at 2.24 Å (6 O)", "Bader_charge_e": -1.33}]}, "end_over_the_start_eV": {"r²SCAN": 0.02, "HSE06": 0.05, "DD-PBE0": 0.04, "HISS": 0.09, "HSE06, relaxed": 0.05}, "barrier_eV": {"r²SCAN": 0.53, "HSE06": 0.62, "DD-PBE0": 0.67, "HISS": 0.82, "HSE06, relaxed": 0.62}, "barrier's_range_across_methods": {"eV": 0.29, "percent_of_their_mean": 45}, "zero-point_change_eV": -0.05, "other_saddles_that_slow_it": [{"over_r²SCAN's_highest_eV": {"r²SCAN": -0.12, "HSE06": -0.19, "DD-PBE0": -0.21, "HISS": -0.26}, "imaginary_wavenumber_cm⁻¹": 73, "zero-point_change_eV": -0.02, "prefactor_THz": {"100 °C": 3.0, "250 °C": 2.7, "400 °C": 2.6}}, {"over_r²SCAN's_highest_eV": {"r²SCAN": -0.13, "HSE06": -0.18, "DD-PBE0": -0.2, "HISS": -0.26}, "imaginary_wavenumber_cm⁻¹": 62, "zero-point_change_eV": -0.02, "prefactor_THz": {"100 °C": 2.7, "250 °C": 2.5, "400 °C": 2.4}}], "rates": {"100 °C": {"prefactor_THz": 25.0, "log10_of_the_rate_per_second": {"r²SCAN": 6.1, "HSE06": 5.0, "DD-PBE0": 4.4, "HISS": 2.3, "HSE06, relaxed": 5.0}, "range_in_decades": 3.8}, "250 °C": {"prefactor_THz": 20.0, "log10_of_the_rate_per_second": {"r²SCAN": 7.9, "HSE06": 7.2, "DD-PBE0": 6.8, "HISS": 5.4, "HSE06, relaxed": 7.2}, "range_in_decades": 2.5}, "400 °C": {"prefactor_THz": 19.0, "log10_of_the_rate_per_second": {"r²SCAN": 8.9, "HSE06": 8.4, "DD-PBE0": 8.1, "HISS": 7.1, "HSE06, relaxed": 8.4}, "range_in_decades": 1.8}}, "notes": ["Its rates count the other saddles given too, while the barrier and the prefactor beside them are those of r²SCAN's highest alone. A height over it is from single points at both saddles, as the search left them, with spin tested only at a narrow gap. Relaxed HSE06 takes HSE06's."]}, {"hop": "the spare oxide ion moves on", "the_spare's_place_moves,_whichever_O_takes_it,_by_Å": 6.11, "saddles_on_the_way": 2, "film's_change": {"furthest_move": "O by 2.38 Å", "move_over_0.5_Å": "3 O and 2 Ga", "bonds_broken": "2 Ga–O", "bonds_made": "4 Ga–O"}, "saddle": {"its_unstable_mode_moves_most": "O", "moving_O's_metals": "Ga at 1.84 Å (4 O), Ga at 1.95 Å (5 O), Ga at 2.06 Å (5 O)", "atoms_within_3.5_Å_of_the_moving_O_xyz": "O 0.00 0.00 0.00; Ga -1.28 -1.32 -0.11; Ga 1.75 0.78 -0.38; Ga -0.87 1.13 -1.48; O 0.67 2.07 -1.30; O -1.74 -0.60 -1.76; O 2.51 -0.93 -0.05; O -1.27 0.89 2.24; Ga 0.59 1.20 2.44; O 2.05 1.72 1.22; O -2.43 1.67 -0.57; O -2.79 -0.84 0.84; O -0.84 -3.08 -0.01; O 1.59 -0.39 2.92; Ga 2.56 -1.40 1.74; Ga -2.67 1.70 1.26", "imaginary_wavenumber_cm⁻¹": 74}, "end": {"it_is": "an oxide ion", "its_anions": [{"atom": "O", "its_metals_(and_how_many_O_each_has)": "Ga at 1.90 Å (5 O), Ga at 1.95 Å (5 O), Ga at 1.95 Å (5 O)", "Bader_charge_e": -1.31}]}, "end_over_the_start_eV": {"r²SCAN": 0.07, "HSE06": 0.08, "DD-PBE0": 0.1, "HISS": 0.22, "HSE06, relaxed": 0.08}, "barrier_eV": {"r²SCAN": 0.55, "HSE06": 0.55, "DD-PBE0": 0.57, "HISS": 0.67, "HSE06, relaxed": 0.55}, "barrier's_range_across_methods": {"eV": 0.12, "percent_of_their_mean": 21}, "zero-point_change_eV": -0.01, "other_saddles_that_slow_it": [{"over_r²SCAN's_highest_eV": {"r²SCAN": -0.02, "HSE06": 0.0, "DD-PBE0": 0.02, "HISS": 0.06}, "imaginary_wavenumber_cm⁻¹": 113, "zero-point_change_eV": -0.02, "prefactor_THz": {"100 °C": 0.55, "250 °C": 0.46, "400 °C": 0.42}}], "rates": {"100 °C": {"prefactor_THz": 0.77, "log10_of_the_rate_per_second": {"r²SCAN": 4.3, "HSE06": 4.1, "DD-PBE0": 3.7, "HISS": 1.9, "HSE06, relaxed": 4.1}, "range_in_decades": 2.3}, "250 °C": {"prefactor_THz": 0.69, "log10_of_the_rate_per_second": {"r²SCAN": 6.3, "HSE06": 6.1, "DD-PBE0": 5.8, "HISS": 4.6, "HSE06, relaxed": 6.1}, "range_in_decades": 1.7}, "400 °C": {"prefactor_THz": 0.66, "log10_of_the_rate_per_second": {"r²SCAN": 7.4, "HSE06": 7.3, "DD-PBE0": 7.1, "HISS": 6.1, "HSE06, relaxed": 7.3}, "range_in_decades": 1.3}}, "notes": ["Its rates count the other saddle given too, while the barrier and the prefactor beside them are those of r²SCAN's highest alone. A height over it is from single points at both saddles, as the search left them, with spin tested only at a narrow gap. Relaxed HSE06 takes HSE06's."]}], "barriers_of_the_other_hops_that_were_found,_in_r²SCAN_at_the_lower_cutoff_eV": [0.82, 0.84, 1.34]}, {"charge": "0", "start": {"it_is": "a peroxide ion", "bonds": ["O–O at 1.478 Å"], "its_anions": [{"atom": "O", "its_metals_(and_how_many_O_each_has)": "Ga at 1.88 Å (4 O), Ga at 1.96 Å (5 O)", "Bader_charge_e": -0.75}, {"atom": "O", "its_metals_(and_how_many_O_each_has)": "Ga at 1.87 Å (4 O)", "Bader_charge_e": -0.65}]}, "other_charges'_lowest_forms,_with_electrons_at_the_conduction_edge": {"−1": {"away_Å": 3.7, "over_this_start,_with_that_move_but_no_barrier_eV": {"r²SCAN": -0.83, "HSE06": -0.81, "DD-PBE0": -1.28, "HISS": -1.07, "HSE06, relaxed": -0.81}}, "−2": {"away_Å": 3.9, "over_this_start,_with_that_move_but_no_barrier_eV": {"r²SCAN": -2.09, "HSE06": -2.4, "DD-PBE0": -3.36, "HISS": -3.08, "HSE06, relaxed": -2.41}}}, "search": "36 relaxations at neighbouring places, 12 NEBs and 17 saddles, some of which may be the same", "hops": [{"hop": "the O–O bond passes to another pair of O", "saddles_on_the_way": 1, "film's_change": {"furthest_move": "O by 1.10 Å", "move_over_0.5_Å": "1 O", "bonds_made": "1 Ga–O"}, "saddle": {"its_unstable_mode_moves_most": "O", "bonds": ["O–O at 1.934 Å", "O–O at 1.811 Å"], "its_anions": [{"atom": "O", "its_metals_(and_how_many_O_each_has)": "Ga at 1.85 Å (4 O), Ga at 1.92 Å (5 O), Ga at 2.24 Å (5 O)", "Bader_charge_e": -1.09}, {"atom": "O", "its_metals_(and_how_many_O_each_has)": "Ga at 1.86 Å (4 O), Ga at 1.89 Å (4 O), Ga at 2.18 Å (5 O)", "Bader_charge_e": -1.04}, {"atom": "O", "its_metals_(and_how_many_O_each_has)": "Ga at 1.92 Å (5 O)", "Bader_charge_e": -0.61}], "moving_O's_metals": "Ga at 1.92 Å (5 O)", "atoms_within_3.5_Å_of_the_moving_O_xyz": "O 0.00 0.00 0.00; O -1.75 0.27 0.37; Ga 0.09 -1.39 -1.32; O 1.84 -0.20 -0.58; O -1.54 -0.70 -2.13; Ga -1.59 2.14 0.57; O 1.67 0.10 2.16; Ga 2.09 1.58 -1.03; O -0.26 -2.85 -0.22; Ga 1.26 1.87 1.96; O -0.44 2.46 1.86; Ga -2.53 -0.79 1.69; In 0.43 -2.58 1.78; Ga 3.04 -0.76 0.81; Ga -3.11 -0.46 -1.18; O 1.07 2.00 -2.51; O 1.99 2.71 0.44; O -1.53 2.85 -1.14", "imaginary_wavenumber_cm⁻¹": 310}, "end": {"it_is": "a peroxide ion", "bonds": ["O–O at 1.482 Å"], "its_anions": [{"atom": "O", "its_metals_(and_how_many_O_each_has)": "Ga at 1.89 Å (4 O), Ga at 1.94 Å (4 O)", "Bader_charge_e": -0.81}, {"atom": "O", "its_metals_(and_how_many_O_each_has)": "Ga at 2.03 Å (5 O)", "Bader_charge_e": -0.63}]}, "end_over_the_start_eV": {"r²SCAN": 0.51, "HSE06": 0.57, "DD-PBE0": 0.6, "HISS": 0.63}, "barrier_eV": {"r²SCAN": 0.84, "HSE06": 1.2, "DD-PBE0": 1.31, "HISS": 1.52, "HSE06, relaxed": 1.24}, "barrier's_range_across_methods": {"eV": 0.68, "percent_of_their_mean": 56}, "zero-point_change_eV": -0.07, "rates": {"100 °C": {"prefactor_THz": 71.0, "log10_of_the_rate_per_second": {"r²SCAN": 2.5, "HSE06": -2.4, "DD-PBE0": -3.8, "HISS": -6.7, "HSE06, relaxed": -2.9}, "range_in_decades": 9.2}, "250 °C": {"prefactor_THz": 51.0, "log10_of_the_rate_per_second": {"r²SCAN": 5.6, "HSE06": 2.1, "DD-PBE0": 1.1, "HISS": -1.0, "HSE06, relaxed": 1.7}, "range_in_decades": 6.6}, "400 °C": {"prefactor_THz": 44.0, "log10_of_the_rate_per_second": {"r²SCAN": 7.4, "HSE06": 4.7, "DD-PBE0": 3.9, "HISS": 2.3, "HSE06, relaxed": 4.3}, "range_in_decades": 5.1}}, "notes": ["At the end, relaxing in HSE06 led to another structure, with a move of 0.6 Å, so that has no value."]}], "barriers_of_the_other_hops_that_were_found,_in_r²SCAN_at_the_lower_cutoff_eV": [0.84, 1.82, 1.96, 2.19, 2.61], "notes": ["In r²SCAN, HSE06, DD-PBE0, HISS and relaxed HSE06, another charge's lowest form lies under the top of every hop that was found, so it may sooner change its charge in a film that has free electrons. Doing so in place may take more."]}], "note_on_the_runs": "A run of rough relaxations has up to four, with the time of all and the steps of the longest.", "run_times": ["rough r²SCAN relaxations of a search, in our DFT code, 15 runs (181 atoms): 508 to 1,587 s each on 4 vCPUs (AMD EPYC, Intel Xeon).", "rough r²SCAN bands, with their saddles and descents, in our DFT code, 38 runs (181 atoms): 196 to 4,856 s each on 4 vCPUs (AMD EPYC, AMD EPYC 9755, Intel Xeon).", "r²SCAN saddle search and single point, in our DFT code, 3 runs (181 atoms): 333 to 557 s each on 8 vCPUs (AMD EPYC 9755).", "single points in HSE06, DD-PBE0, HISS, with the search for lower states, in our DFT code, 6 runs (181 atoms): 39 to 53 s each on one H100.", "HSE06 saddle search and single point, in our DFT code, 3 runs (181 atoms): 30 to 33 s each on one H100.", "r²SCAN relaxation and single point, in our DFT code, 3 runs (181 atoms): 253 to 342 s each on 8 vCPUs (AMD EPYC 9755).", "HSE06 relaxation and single point, in our DFT code, 3 runs (181 atoms): 22 to 30 s each on one H100.", "the whole cell's rough r²SCAN force constants, by finite differences, in our DFT code, 8 runs (181 atoms): 187 to 242 s each on one H100.", "single points in r²SCAN, HSE06, DD-PBE0, HISS, with the search for lower states, in our DFT code, 5 runs (181 atoms): 41 to 52 s each on one H100."]}